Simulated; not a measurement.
{"series": "The 180° wall on (110), with the tetragonal pattern reversed and the polar layers in register, moving so that the threefold oxygens pass through the cations' plane, into the next tetrahedron along c, in Hf₀.₅Zr₀.₅O₂ (ordered, in planes that alternate along c), on its own relaxed lattice, with a defect at (0.25, 0.75, 0.25) of the non-polar parent's cell, in a supercell of 216 sites", "what_changes": "the defect", "about": "These values are gathered from the members' own records, and the series may have further members that aren't given here. A pair of members is compared in the methods that have both. The methods disagree on it if two put it in opposite orders, each by more than any stated margin, and it's otherwise too close to tell if one is within that margin. Signs are counted likewise. A percentage is null where the mean size is within the margin. Agreement between methods doesn't show that they're right.", "quantities": [{"quantity": "the defect's binding energy to the wall, in eV", "methods_and_checks": ["Plane-wave PAW DFT at 0 K in the DFT code. The structures are r²SCAN+rVV10's, and the other methods are single points on those, scaled to their own lattices. No measured binding energy was found. In cells of 1.5 to 2.25 times the area, those of 54 cases in wurtzites changed on average by 7% of their mean size (one more took another form), three in PbTiO₃ by 27% and nine in HfO₂ by 23%."], "members": [{"member": "N in place of O, with a charge of −1", "note": "The clean barrier in this cell is 20% above that of the same wall in its narrowest cell, for equal areas.", "r²SCAN+rVV10": -0.006, "r²SCAN": -0.007, "PBEsol": -0.006, "LDA": -0.005, "HSE06": -0.008}, {"member": "a proton bound to O, with a charge of +1", "note": "The clean barrier in this cell is 20% above that of the same wall in its narrowest cell, for equal areas.", "r²SCAN+rVV10": 0.148, "r²SCAN": 0.149, "PBEsol": 0.142, "LDA": 0.153, "HSE06": 0.156}, {"member": "a vacancy of O, neutral", "note": "The clean barrier in this cell is 20% above that of the same wall in its narrowest cell, for equal areas.", "r²SCAN+rVV10": 0.291, "r²SCAN": 0.302, "PBEsol": 0.287, "LDA": 0.293, "HSE06": 0.316}, {"member": "a vacancy of O, with a charge of +2", "note": "The clean barrier in this cell is 20% above that of the same wall in its narrowest cell, for equal areas.", "r²SCAN+rVV10": 0.818, "r²SCAN": 0.851, "PBEsol": 0.766, "LDA": 0.746, "HSE06": 0.926}], "agreement": {"margin": 0.02, "all methods": {"on_each_member's_sign": {"agree": 3, "disagree": 0, "too_close_to_tell": 1}, "on_each_pair's_order": {"agree": 6, "disagree": 0}}, "r²SCAN against r²SCAN+rVV10": {"on_each_member's_sign": {"agree": 3, "disagree": 0, "too_close_to_tell": 1}, "on_each_pair's_order": {"agree": 6, "disagree": 0}, "mean_difference": 0.011, "mean_absolute_difference_as_percent_of_the_mean_size": 3.6, "mean_absolute_difference_in_changes_between_members_as_percent_of_their_mean_size": 4.3}, "PBEsol against r²SCAN+rVV10": {"on_each_member's_sign": {"agree": 3, "disagree": 0, "too_close_to_tell": 1}, "on_each_pair's_order": {"agree": 6, "disagree": 0}, "mean_difference": -0.0155, "mean_absolute_difference_as_percent_of_the_mean_size": 4.9, "mean_absolute_difference_in_changes_between_members_as_percent_of_their_mean_size": 6.0}, "LDA against r²SCAN+rVV10": {"on_each_member's_sign": {"agree": 3, "disagree": 0, "too_close_to_tell": 1}, "on_each_pair's_order": {"agree": 6, "disagree": 0}, "mean_difference": -0.016, "mean_absolute_difference_as_percent_of_the_mean_size": 6.3, "mean_absolute_difference_in_changes_between_members_as_percent_of_their_mean_size": 8.9}, "HSE06 against r²SCAN+rVV10": {"on_each_member's_sign": {"agree": 3, "disagree": 0, "too_close_to_tell": 1}, "on_each_pair's_order": {"agree": 6, "disagree": 0}, "mean_difference": 0.0348, "mean_absolute_difference_as_percent_of_the_mean_size": 11.3, "mean_absolute_difference_in_changes_between_members_as_percent_of_their_mean_size": 13.3}}}, {"quantity": "the barrier of the step through the defect, as the mean of its two directions, less the clean wall's, in eV", "methods_and_checks": ["Plane-wave PAW DFT at 0 K in the DFT code. The structures are r²SCAN+rVV10's, and the other methods are single points on those, scaled to their own lattices. These barriers are for a periodic cell, and none has been checked against a measurement. In AlN eight defects' effects on one changed by 100% of their mean size, on average, in a cell of twice the area."], "members": [{"member": "N in place of O, with a charge of −1", "note": "The clean barrier in this cell is 20% above that of the same wall in its narrowest cell, for equal areas. Switching carries the defect along, and a wall that leaves it behind wasn't calculated.", "r²SCAN+rVV10": 0.034, "r²SCAN": 0.038, "PBEsol": 0.024, "LDA": 0.021, "HSE06": 0.035}, {"member": "a proton bound to O, with a charge of +1", "note": "The clean barrier in this cell is 20% above that of the same wall in its narrowest cell, for equal areas. Switching carries the defect along, and a wall that leaves it behind wasn't calculated.", "r²SCAN+rVV10": -0.029, "r²SCAN": -0.035, "PBEsol": -0.028, "LDA": -0.026, "HSE06": -0.027}, {"member": "a vacancy of O, neutral", "note": "The clean barrier in this cell is 20% above that of the same wall in its narrowest cell, for equal areas. Switching carries the defect along, and a wall that leaves it behind wasn't calculated.", "r²SCAN+rVV10": 0.09, "r²SCAN": 0.093, "PBEsol": 0.084, "LDA": 0.08, "HSE06": 0.103}, {"member": "a vacancy of O, with a charge of +2", "note": "The clean barrier in this cell is 20% above that of the same wall in its narrowest cell, for equal areas. Band 4 has more humps than its images resolve, so a lower form or path may have been missed. Switching carries the defect along, and a wall that leaves it behind wasn't calculated.", "r²SCAN+rVV10": 0.444, "r²SCAN": 0.433, "PBEsol": 0.397, "LDA": 0.409, "HSE06": 0.457}], "agreement": {"margin": 0.02, "all methods": {"on_each_member's_sign": {"agree": 4, "disagree": 0}, "on_each_pair's_order": {"agree": 6, "disagree": 0}}, "r²SCAN against r²SCAN+rVV10": {"on_each_member's_sign": {"agree": 4, "disagree": 0}, "on_each_pair's_order": {"agree": 6, "disagree": 0}, "mean_difference": -0.0025, "mean_absolute_difference_as_percent_of_the_mean_size": 4.0, "mean_absolute_difference_in_changes_between_members_as_percent_of_their_mean_size": 3.7}, "PBEsol against r²SCAN+rVV10": {"on_each_member's_sign": {"agree": 4, "disagree": 0}, "on_each_pair's_order": {"agree": 6, "disagree": 0}, "mean_difference": -0.0155, "mean_absolute_difference_as_percent_of_the_mean_size": 10.7, "mean_absolute_difference_in_changes_between_members_as_percent_of_their_mean_size": 10.0}, "LDA against r²SCAN+rVV10": {"on_each_member's_sign": {"agree": 4, "disagree": 0}, "on_each_pair's_order": {"agree": 6, "disagree": 0}, "mean_difference": -0.0138, "mean_absolute_difference_as_percent_of_the_mean_size": 10.2, "mean_absolute_difference_in_changes_between_members_as_percent_of_their_mean_size": 7.9}, "HSE06 against r²SCAN+rVV10": {"on_each_member's_sign": {"agree": 4, "disagree": 0}, "on_each_pair's_order": {"agree": 6, "disagree": 0}, "mean_difference": 0.00725, "mean_absolute_difference_as_percent_of_the_mean_size": 4.9, "mean_absolute_difference_in_changes_between_members_as_percent_of_their_mean_size": 3.2}}}, {"quantity": "the highest climb to pass the defect, in the harder direction, less the clean wall's barrier, in eV", "methods_and_checks": ["Plane-wave PAW DFT at 0 K in the DFT code. The structures are r²SCAN+rVV10's, and the other methods are single points on those, scaled to their own lattices. These barriers are for a periodic cell, and none has been checked against a measurement. In AlN eight defects' effects on one changed by 100% of their mean size, on average, in a cell of twice the area."], "members": [{"member": "N in place of O, with a charge of −1", "note": "The clean barrier in this cell is 20% above that of the same wall in its narrowest cell, for equal areas. Switching carries the defect along, and a wall that leaves it behind wasn't calculated.", "r²SCAN+rVV10": 0.111, "r²SCAN": 0.126, "PBEsol": 0.09, "LDA": 0.079, "HSE06": 0.12}, {"member": "a proton bound to O, with a charge of +1", "note": "The clean barrier in this cell is 20% above that of the same wall in its narrowest cell, for equal areas. Switching carries the defect along, and a wall that leaves it behind wasn't calculated.", "r²SCAN+rVV10": 0.148, "r²SCAN": 0.149, "PBEsol": 0.142, "LDA": 0.154, "HSE06": 0.157}, {"member": "a vacancy of O, neutral", "note": "The clean barrier in this cell is 20% above that of the same wall in its narrowest cell, for equal areas. Switching carries the defect along, and a wall that leaves it behind wasn't calculated.", "r²SCAN+rVV10": 0.304, "r²SCAN": 0.317, "PBEsol": 0.288, "LDA": 0.293, "HSE06": 0.335}, {"member": "a vacancy of O, with a charge of +2", "note": "The clean barrier in this cell is 20% above that of the same wall in its narrowest cell, for equal areas. Band 4 has more humps than its images resolve, so a lower form or path may have been missed. Switching carries the defect along, and a wall that leaves it behind wasn't calculated.", "r²SCAN+rVV10": 0.881, "r²SCAN": 0.886, "PBEsol": 0.803, "LDA": 0.809, "HSE06": 0.956}], "agreement": {"margin": 0.02, "all methods": {"on_each_member's_sign": {"agree": 4, "disagree": 0}, "on_each_pair's_order": {"agree": 6, "disagree": 0}}, "r²SCAN against r²SCAN+rVV10": {"on_each_member's_sign": {"agree": 4, "disagree": 0}, "on_each_pair's_order": {"agree": 6, "disagree": 0}, "mean_difference": 0.0085, "mean_absolute_difference_as_percent_of_the_mean_size": 2.4, "mean_absolute_difference_in_changes_between_members_as_percent_of_their_mean_size": 2.0}, "PBEsol against r²SCAN+rVV10": {"on_each_member's_sign": {"agree": 4, "disagree": 0}, "on_each_pair's_order": {"agree": 6, "disagree": 0}, "mean_difference": -0.0302, "mean_absolute_difference_as_percent_of_the_mean_size": 8.4, "mean_absolute_difference_in_changes_between_members_as_percent_of_their_mean_size": 9.0}, "LDA against r²SCAN+rVV10": {"on_each_member's_sign": {"agree": 4, "disagree": 0}, "on_each_pair's_order": {"agree": 6, "disagree": 0}, "mean_difference": -0.0272, "mean_absolute_difference_as_percent_of_the_mean_size": 8.4, "mean_absolute_difference_in_changes_between_members_as_percent_of_their_mean_size": 10.3}, "HSE06 against r²SCAN+rVV10": {"on_each_member's_sign": {"agree": 4, "disagree": 0}, "on_each_pair's_order": {"agree": 6, "disagree": 0}, "mean_difference": 0.031, "mean_absolute_difference_as_percent_of_the_mean_size": 8.6, "mean_absolute_difference_in_changes_between_members_as_percent_of_their_mean_size": 8.9}}}]}